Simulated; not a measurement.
{"reaction": "Pt(MeCp)(CH3)3 + CH3C(O)OH → Pt(CH3C(O)O)(MeCp)(CH3)2 + CH4", "what": "Protolysis in the gas: the CH3C(O)O of CH3C(O)OH takes the place of CH3 on Pt, and that leaves with its H.", "abbreviations": {"MeCp": "methylcyclopentadienyl, C6H7", "CH3C(O)O": "acetate"}, "about": "One reaction of two uncharged molecules in the gas. The first is a precursor for atomic layer or chemical vapour deposition, a fragment of one or the product of its earlier exchanges, and the other a co-reactant, etchant, by-product or radical that it may meet. Such reactions run where doses overlap, and are only analogues of those on a surface. The reaction was listed by rule, so the same pair may react faster in another way, and its molecules may never have been made. Each is taken as a monomer, though some, such as BH3 and many of Al's, dimerise. Formulas show which atoms are joined, and no multiple bonds.", "method": {"program": "PySCF 2.15.1, in Gaussian basis sets with density fitting. Elements beyond Kr have scalar-relativistic core potentials, and lighter ones no relativity.", "search": "The learned potential OrbMol-v2 searched each molecule's shapes, conformers and spins. It sought the path from random guesses with the bonds half made, and by drawing the free molecules together, and followed each saddle down on both sides. Isomers of one complex are taken to interconvert freely.", "structures": "The lowest few forms of each molecule and the lowest path's saddles were relaxed in ωB97X-D3(BJ), in def2-TZVP with def2-SVP on C and H. So were that path's intermediates, and the reactants' complex and the deepest one where the potential binds them by over 34 kJ/mol, in one whole spin. That functional also gave the harmonic vibrations (by finite differences), the dipoles, the Mayer bond orders and the Hirshfeld charges, whose free atoms are spherical, spin-restricted Hartree–Fock ones.", "energies": "Single points on those structures in def2-TZVPD, with no counterpoise correction. ωB97M-V is the main method, and each molecule has the spin that is lowest in it. Open shells are unrestricted, and so is a singlet saddle, pair's complex or molecule with a partly filled d shell, where ωB97X-D3(BJ) finds that lower. Those states were tested for stability only in that functional, from which the others start. The d⁰ molecules of Cr, Ru and Os were tested too, unless a doubt says otherwise, but are taken as open shells only where all four functionals prefer that by 8 kJ/mol or more, since exact exchange favours it. Other singlet molecules are restricted and untested. r²SCAN has no exact exchange, and usually puts barriers too low. Spin–orbit coupling is left out, but for the levels of free O, OH and halogen atoms, which are from separate first-order PBE0 runs in our DFT code.", "thermal_terms": "Ideal gases at 1 bar, of rigid rotors with unscaled harmonic vibrations, each in one conformer. The entropy of modes under about 100 cm⁻¹ is damped by Grimme's formula. All the methods share these terms.", "rates": "Transition-state theory from the free reactants over each saddle, with Eckart's tunnelling. That is in series with their meeting, as hard spheres 5 Å across, and with the products' parting, by detailed balance with such a meeting (or for a single product, with its falling apart at kT/h). They're forward rates, in the limit of high pressure, with any complex in a steady state. An error of 10 kJ/mol changes one eightfold at 300 °C. The shared entropies' error can be tenfold too, and isn't in the spread."}, "known_errors": ["Against measurements on small molecules, ωB97M-V missed three of our five marks. Its reaction enthalpies are off by 7 kJ/mol on average (8%) in 27 cases with no transition metal, which passed, and by 20 (24%) in 14 with one, which missed. Its 16 rates of abstraction are off threefold on average, which passed. Its 12 other rates are off twentyfold, and their changes between like cases by 106%, which missed. The worst are its only two of transition metals: Ti(NMe2)4 with NH3 is ten million times too slow, for no known reason, and Fe(CO)4 with H2, which changes spin, 20,000 times too fast. Its 20 activation energies are off by 7 kJ/mol (42%), which missed. In that order CCSD(T), which lacks that Ti case, is off by 6%, 16%, elevenfold, eightfold and 21%. Four more cases have no calculated rate. Nearly all the rates are of silanes and germanes, and none is of Mo, W, Ru, Rh or Ir, nor of an exchange between centres, a silylation, an addition to an oxo or a transfer of O.", "In 47 random cases with a rate, most of them small, a separate search from other random starts gave one over ten times higher in 1 (2%), by 300,000 times, and over ten times lower in 2.", "DFT refines only the potential's lowest saddle for a stage, unless that fails. "], "molecules": {"Pt(MeCp)(CH3)3": {"spin": "singlet", "reacting_bonds": ["Pt–C 2.05 Å, order 0.95"], "charges_e": ["Pt +0.49"], "dipole_D": 1.75, "symmetry_number": 1}, "CH3C(O)OH": {"spin": "singlet", "reacting_bonds": ["H–O 0.97 Å, order 0.95"], "dipole_D": 1.77, "symmetry_number": 1}, "Pt(CH3C(O)O)(MeCp)(CH3)2": {"spin": "singlet", "reacting_bonds": ["Pt–O 2.04 Å, order 0.56; summed over that group's 2 donor atoms, 0.65"], "charges_e": ["Pt +0.55"], "dipole_D": 3.55, "symmetry_number": 1}, "CH4": {"spin": "singlet", "reacting_bonds": ["H–C 1.10 Å, order 1.00"], "dipole_D": 0.0, "symmetry_number": 12}}, "reaction_enthalpy_at_298_K_kJ_mol": {"ωB97M-V": -22.5, "PW6B95-D3(BJ)": -26.8, "PBE0-D3(BJ)": -17.9, "r²SCAN-D4": -31.9, "range": "14.0 kJ/mol, 57% of their mean size", "signs": "agree"}, "of_which_zero_point_kJ_mol": -3.6, "reaction_entropy_at_298_K_J_mol_K": -44.3, "ωB97M-V_reaction_free_energy_at_1_bar_kJ_mol": {"100 °C": -6.0, "200 °C": -1.6, "300 °C": 2.9, "400 °C": 7.3}, "paths": [{"whole_spin": "singlet", "tries": 224, "path": "The lowest found. A lower one may exist.", "stages": [{"saddle_between": "the reactants' complex and the products' complex, by descents on the potential, whose saddle is like this one", "imaginary_mode_cm-1": "1356i", "enthalpy_over_the_free_reactants_at_298_K_kJ_mol": {"ωB97M-V": 121.6, "PW6B95-D3(BJ)": 123.4, "PBE0-D3(BJ)": 108.0, "r²SCAN-D4": 86.0, "range": "37.4 kJ/mol, 34% of their mean size", "signs": "agree"}, "of_which_zero_point_kJ_mol": -9.3, "entropy_at_298_K_J_mol_K": -184.8, "parting": ["Pt–C 2.30 Å, order 0.48", "H–O 1.27 Å, order 0.42"], "forming": ["Pt–O 2.17 Å, order 0.33; summed over that group's 2 donor atoms, 0.36", "H–C 1.41 Å, order 0.44"], "charge_on_the_first_reactants_atoms_e": 0.12, "structure_Å": "Pt 0.00 0.00 0.00; C 0.27 0.18 2.01; H -0.65 -0.06 2.57; H 0.58 1.20 2.27; H 1.06 -0.52 2.31; C -1.00 1.75 0.07; H -1.80 1.69 0.82; H -1.42 1.91 -0.93; H -0.30 2.55 0.33; C 2.11 0.90 -0.09; H 2.14 1.71 0.64; H 2.87 1.13 -0.86; H 2.50 -0.02 0.38; C -3.44 -0.51 -1.42; H -3.99 -0.98 -2.25; H -2.94 0.39 -1.82; H -4.17 -0.17 -0.67; C -2.44 -1.45 -0.83; C -2.02 -2.64 -1.35; H -2.35 -3.08 -2.29; C -1.00 -3.20 -0.47; H -0.48 -4.15 -0.64; C -0.84 -2.39 0.62; H -0.22 -2.59 1.49; C -1.67 -1.17 0.41; H -2.23 -0.77 1.26; C -0.01 0.65 -4.35; H -0.33 1.65 -4.67; H -0.77 -0.10 -4.60; H 0.93 0.41 -4.87; C 0.26 0.66 -2.86; O -0.27 -0.23 -2.14; O 1.01 1.57 -2.39; H 1.31 1.19 -1.22"}]}], "rates": {"°C": [100, 200, 300, 400], "log10_rate_constant_cm3_per_molecule_and_s": {"ωB97M-V": [-32.5, -29.0, -26.7, -25.0], "PW6B95-D3(BJ)": [-32.7, -29.2, -26.8, -25.1], "PBE0-D3(BJ)": [-30.6, -27.5, -25.4, -23.9], "r²SCAN-D4": [-27.5, -25.1, -23.4, -22.2], "range": [5.2, 4.1, 3.4, 2.9]}, "ωB97M-V_log10_chance_per_collision": [-23.0, -19.6, -17.3, -15.6], "ωB97M-V_limited_at_300_°C_by": "a saddle", "ωB97M-V_tunnelling_factor_at_the_highest_saddle": [4.3, 2.3, 1.7, 1.5]}, "run_times": ["search over shapes, conformers and spins, with the learned potential OrbMol-v2, 2 runs (26 to 29 atoms): 144 to 245 s each on 16 vCPUs (AMD EPYC).", "ωB97X-D3(BJ) relaxations and vibrations, and single points in four functionals, in PySCF (26 atoms): 2,424 s on 8 vCPUs (Intel Xeon).", "search over shapes, conformers and spins, with the learned potential OrbMol-v2, 2 runs (5 to 8 atoms): 9 to 22 s each on 4 vCPUs (AMD EPYC, Intel Xeon).", "ωB97X-D3(BJ) relaxations and vibrations, and single points in four functionals, in PySCF, 2 runs (5 to 8 atoms): 15 to 142 s each on 4 vCPUs (AMD EPYC).", "ωB97X-D3(BJ) relaxations and vibrations, and single points in four functionals, in PySCF (29 atoms): 5,570 s on 16 vCPUs (Intel Xeon).", "search for a reaction's path, with the learned potential OrbMol-v2, 2 runs (34 atoms): 2,621 to 2,654 s each on 16 vCPUs (AMD EPYC).", "ωB97X-D3(BJ) saddle search and vibrations, and single points in four functionals, in PySCF (34 atoms): 5,884 s on 16 vCPUs (Intel Xeon)."]}